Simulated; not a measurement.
{"title": "Diffusion of Ga through WSi₂, as an interstitial", "series": ["Ga in silicides, between the sites", "Guests in WSi₂, between the sites"], "method": "Plane-wave PAW DFT in our DFT code, in a neutral periodic cell of the ideal crystal, of fixed size, at 0 K, with no zero-point energy or spin–orbit coupling. The learned potential PET-OMat-S 1.0 proposed starting structures, and gives none of the values. r²SCAN relaxed them with quicker settings: a 2×2×2 k-mesh, a smearing of 0.2 eV, coarser grids, larger cores for a host's late metals, and plane waves that fade out around 390 eV. r²SCAN's energies are single points at those structures, on a 5×5×5 mesh (interpolated from a coarser one) with that cutoff at 390 eV and a search for lower electronic and magnetic states, and are extrapolated from a smearing of 0.1 eV to none. PBEsol, RPBE and optB86b-vdW gave single points on the coarse mesh, with spin only where r²SCAN has moments and with those structures stretched to each one's own lattice, and take r²SCAN's correction for the mesh.", "search": "The potential found 8 forms and tried 66 paths between them. r²SCAN then made 14 relaxations, screened the saddles that could matter by single points, and made 10 climbing-image elastic bands, from bent starts. No saddle's vibrations were calculated. The search lets the guest push out a host atom that stays near, but adds no other defect to the ideal crystal. This is diffusion through the perfect lattice, while in a real film grain boundaries are often much faster.", "definitions": "The migration barrier is the highest saddle of the lowest path found on which the guest can travel without end, over the defect's lowest form. The highest saddle over the guest's own element is the solution energy plus the barrier. The guest comes from orthorhombic (α) Ga. A relaxation volume is by how much the defect would swell the crystal at a fixed shape (which the bulk modulus also assumes), and directions are on the conventional cell's three axes.", "known_errors": "Interstitials' barriers in compounds haven't been checked against measurements. In tests, a final mesh 1.6 times as dense moved 9 barriers by 0.01 eV on average (0.4% of their size, and 0.03 eV at most), and 21 vacancies' formation energies by 0.03 eV on average (1.4% of their size, and 0.13 eV at most). Cells of twice the size moved 14 barriers by 0.09 eV on average (3.0% of their size, and 0.39 eV at most), and 12 vacancies' formation energies by 0.07 eV on average (2.3% of their size, and 0.29 eV at most). VASP in our DFT code's place moved 7 barriers by 0.01 eV on average (0.3% of their size, and 0.02 eV at most), and 4 vacancies' formation energies by 0.01 eV on average (0.3% of their size, and 0.02 eV at most). The search can miss a lower path or form. Of 53 routes that a test searched again, twice as hard and with other potentials, 4 ended with a saddle or a resting form over 0.1 eV lower, and 2 with one that much higher, by up to 23% of the barrier. ", "doubts": ["Some of these results are doubtful; see the notes after them."], "host": {"name": "WSi₂", "structure": "tetragonal MoSi₂ type", "space_group": "I4/mmm (139)", "r²SCAN lattice constants, Å": [3.212, 3.212, 7.804], "r²SCAN bulk modulus, GPa": 234, "supercell": "192 sites, at least 15.03 Å from their images", "formation energy, eV per atom": {"r²SCAN": -0.31, "PBEsol": -0.45, "RPBE": -0.3, "optB86b-vdW": -0.31}, "r²SCAN mean Bader charges, e": {"W": 0.09, "Si": -0.04}, "r²SCAN chemical potentials, in eV from the pure elements'": {"W-rich": {"W": 0.0, "Si": -0.47}, "Si-rich": {"W": -0.94, "Si": 0.0}}}, "values": {"migration barrier, eV": {"r²SCAN": 0.48, "PBEsol": 0.46, "RPBE": 0.51, "optB86b-vdW": 0.46}, "solution energy, eV": {"r²SCAN": 6.37, "PBEsol": 6.35, "RPBE": 6.22, "optB86b-vdW": 6.14}, "highest saddle over the guest's own element, eV": {"r²SCAN": 6.85, "PBEsol": 6.81, "RPBE": 6.73, "optB86b-vdW": 6.59}, "directions": "That barrier is for travel within the (0 0 1) plane or any equivalent.", "migration barrier in all three dimensions, eV": {"r²SCAN": 2.96, "PBEsol": 2.96, "RPBE": 2.8, "optB86b-vdW": 2.76}, "agreement": "r²SCAN, PBEsol, RPBE and optB86b-vdW put the migration barrier from 0.46 to 0.51 eV, a spread of 10% of r²SCAN's value."}, "rates": {"about": "Each is log₁₀ of a rate in s⁻¹, as ν exp(−E/kT) with that functional's energy. ν is 3.6 THz, the frequency in a sine-shaped well of the limiting hop's r²SCAN height, length and mass. That leaves out the entropy and the number of equivalent hops, which can add two or more decades, and an error of 0.1 eV is 0.75 decades at 400 °C.", "one interstitial's passages over the highest saddle": {"100 °C": {"r²SCAN": 6.0, "PBEsol": 6.4, "RPBE": 5.6, "optB86b-vdW": 6.4}, "400 °C": {"r²SCAN": 8.9, "PBEsol": 9.1, "RPBE": 8.7, "optB86b-vdW": 9.1}, "800 °C": {"r²SCAN": 10.3, "PBEsol": 10.4, "RPBE": 10.1, "optB86b-vdW": 10.4}}}, "the lowest form, in r²SCAN": {"form": "The guest is on a site of Si, 0.08 Å from its centre. An atom of Si (3.7 Å from the guest) lies off the sites, 2.18 Å from an atom of Si.", "guest's nearest atoms' distances, Å": {"Si": [2.48, 2.56, 2.6, 2.64, 2.69, 3.16, 3.16], "W": [2.6, 2.66, 2.67, 2.69, 2.71]}, "guest's moment, μB": 0.0, "relaxation volume, Å³": 21.1, "atoms around the guest (x y z from it, Å)": "Si 1.67 -1.19 1.39; Si 0.06 -0.04 -2.56; W -1.58 1.59 -1.31; Si -1.56 1.59 1.34; Si -1.60 -1.59 1.37; W -1.61 -1.64 -1.33; W 1.70 1.58 -1.30; W 0.03 -0.01 2.69; Si 1.67 1.62 1.34; W 1.70 -1.67 -1.28; Si -3.16 -0.03 0.00; Si 0.06 3.16 0.00; Si -0.39 -3.24 -0.05; Si 3.33 0.01 -0.03"}, "the highest saddle, in r²SCAN": {"on a hop in which": "an atom of Si moves 1.34 Å and the guest moves 1.33 Å", "guest's nearest atoms' distances, Å": {"Si": [2.23, 2.23, 2.29, 2.34], "W": [2.47, 2.47, 2.55]}, "guest's moment, μB": 0.0, "relaxation volume, Å³": 22.3, "atoms around the guest (x y z from it, Å)": "Si -0.48 1.94 -1.00; Si -0.48 -1.94 -1.00; Si 2.29 0.00 0.05; Si -2.30 0.00 0.44; W -0.46 -1.69 1.74; W -0.46 1.69 1.74; W 1.22 0.00 -2.24; W -2.01 0.00 -2.18; Si 1.17 0.00 2.89; Si 1.18 -3.25 0.44; Si 1.18 3.25 0.44"}, "path": {"about": "Energies here are r²SCAN's with the quicker settings, over form A, which is the lowest with the final ones. These hops can be repeated without end, and each round advances the guest by 3.21 Å along [0 1 0] on average.", "forms": {"A": {"energy, eV": 0.0, "form": "The guest is on a site of Si, 0.08 Å from its centre. An atom of Si (3.7 Å from the guest) lies off the sites, 2.18 Å from an atom of Si."}, "B": {"energy, eV": 0.02, "form": "The guest is on a site of Si, 0.47 Å from its centre. An atom of Si (2.2 Å from the guest) lies off the sites, 2.18 Å from an atom of Si."}, "C": {"energy, eV": 0.17, "form": "The guest lies off the sites, 1.74 Å from the nearest."}}, "hops": [{"from": "B", "to": "C", "in which": "an atom of Si moves 1.34 Å and the guest moves 1.33 Å", "top, eV": 0.48}, {"from": "C", "to": "B", "in which": "an atom of Si moves 1.34 Å and the guest moves 1.33 Å", "top, eV": 0.48}, {"from": "B", "to": "A", "in which": "an atom of Si moves 1.35 Å and an atom of Si moves 1.34 Å", "top, eV": 0.4}, {"from": "A", "to": "A", "in which": "an atom of Si moves 1.35 Å and an atom of Si moves 1.35 Å", "top, eV": 0.42}, {"from": "A", "to": "B", "in which": "an atom of Si moves 1.35 Å and an atom of Si moves 1.34 Å", "top, eV": 0.4}]}, "notes_on_the_results": {"doubts": ["With the quicker settings r²SCAN also found a structure 0.11 eV under the lowest interstitial, in which the defect has come apart or disordered the host. It isn't counted."]}, "run_times": ["r²SCAN relaxation of the perfect supercell, in our DFT code (192 atoms): 130 s on 16 vCPUs (AMD EPYC).", "r²SCAN single points at the full cutoff, on the fine mesh with a search for lower electronic states, and on the coarse mesh, in our DFT code, 7 runs (192 to 193 atoms): 683 to 1,627 s each on 32 vCPUs (AMD EPYC, Intel Xeon).", "single points in PBEsol, RPBE, optB86b-vdW, in our DFT code, 2 runs (192 to 193 atoms): 189 to 2,670 s each on 8 vCPUs (AMD EPYC, AMD EPYC 9755).", "relaxations of a reference crystal or molecule in each functional, in our DFT code, 8 runs (1 to 8 atoms): 4 to 217 s each on 8 vCPUs (AMD EPYC, Intel Xeon).", "a search for forms and paths with the learned potential PET-OMat-S 1.0, which only proposes structures (193 atoms): 805 s on 8 vCPUs (Intel Xeon).", "a stretch of the search for the lowest path, which is many r²SCAN relaxations and elastic bands, in our DFT code, 5 runs (193 atoms): 959 to 3,228 s each on 16 vCPUs (AMD EPYC, Intel Xeon)."]}